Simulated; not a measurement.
{"formula": "AgPt2S4", "space_group": "P2/m", "property": "Seebeck coefficient against doping and temperature", "of": {"carriers": "holes"}, "method": {"name": "Boltzmann equation at a constant relaxation time, on HSE06's bands with spin–orbit coupling, as our own script fitted them to its levels and r²SCAN's", "program": "The DFT code and BoltzTraP2 26.3.1", "known_error": "In our tests on 16 doped crystals with gaps under 1 eV in r²SCAN, it missed 66 measured coefficients by 20 μV/K in the median, and nine in ten by under 70."}, "notes": ["BoltzTraP2 interpolated the bands from 348 k-points that symmetry leaves distinct, and misses further points near the edges by about 2 meV.", "Each mass is that of one parabolic band with as many holes and the same conductivity or Seebeck coefficient.", "The values without an axis are for grains of all orientations side by side. In so low a symmetry the axes are the conductivity's principal ones, which are found anew at each doping and temperature.", "While one sign of carrier conducts, the coefficient depends on how the relaxation time changes with energy, and not on its length. The second set of values has scattering in proportion to the density of states, which in doped crystals missed measurements by more, nearly always falling short, and sometimes had the wrong sign.", "The highest power factor is sought among the dopings of 10¹⁷ to 10²¹ per cm³ that give the coefficient the carriers' own sign, and leave the Fermi level within 0.5 eV of the gap.", "Doping only moves the Fermi level in the static crystal's bands, which is crude at 10²¹ per cm³. Phonon drag and polarons are left out, and whether the crystal can be so doped or so heated isn't calculated.", "The remaining notes are on the crystal's structure and ground state.", "r²SCAN puts Cu's and Ag's filled d levels too high, so such a compound's gap is typically 0.6 to 1.1 eV too narrow, and can close."], "caution": "Some of these results are doubtful; see the notes after them.", "values": {"net_doping_per_cm3": [1e+18, 1e+19, 1e+20, 1e+21], "seebeck_coefficient_microvolt_per_K": {"300 K": [488, 292, 117, 39], "600 K": [579, 382, 195, 75], "900 K": [608, 450, 260, 112]}, "seebeck_coefficient_with_scattering_by_density_of_states_microvolt_per_K": {"300 K": [442, 249, 82, -54], "600 K": [523, 326, 137, -28], "900 K": [530, 379, 185, 10]}, "seebeck_coefficient_by_axis_microvolt_per_K": {"best conducting": {"300 K": [487, 291, 115, 36], "600 K": [576, 378, 191, 73], "900 K": [629, 446, 255, 109]}, "second": {"300 K": [486, 290, 114, 39], "600 K": [580, 382, 196, 86], "900 K": [576, 456, 267, 125]}, "third": {"300 K": [497, 301, 125, 47], "600 K": [591, 394, 206, 71], "900 K": [578, 457, 266, 107]}}, "conductivity_over_relaxation_time_1e18_per_ohm_m_s": {"300 K": [0.034, 0.34, 3.4, 20], "600 K": [0.031, 0.31, 2.9, 17], "900 K": [0.024, 0.23, 2.2, 14]}, "conductivity_over_relaxation_time_by_axis_1e18_per_ohm_m_s": {"best conducting": {"300 K": [0.065, 0.64, 6.2, 34], "600 K": [0.057, 0.57, 5.4, 30], "900 K": [0.043, 0.42, 3.9, 24]}, "second": {"300 K": [0.022, 0.22, 2.1, 14], "600 K": [0.019, 0.19, 1.8, 11], "900 K": [0.015, 0.15, 1.4, 9.2]}, "third": {"300 K": [0.017, 0.17, 1.8, 13], "600 K": [0.017, 0.17, 1.7, 11], "900 K": [0.014, 0.13, 1.3, 8.4]}}, "undoped_seebeck_coefficient_microvolt_per_K": {"600 K": -407, "900 K": -343}, "undoped_seebeck_coefficient_with_scattering_by_density_of_states_microvolt_per_K": {"600 K": -524, "900 K": -378}, "undoped_seebeck_coefficient_by_axis_microvolt_per_K": {"best conducting": {"600 K": -213, "900 K": -453}, "second": {"600 K": -330, "900 K": -537}, "third": {"600 K": -710, "900 K": -11}}, "undoped_conductivity_over_relaxation_time_1e18_per_ohm_m_s": {"600 K": 0.00012, "900 K": 0.0082}, "undoped_conductivity_over_relaxation_time_by_axis_1e18_per_ohm_m_s": {"best conducting": {"600 K": 0.00013, "900 K": 0.009}, "second": {"600 K": 0.00011, "900 K": 0.0079}, "third": {"600 K": 0.00011, "900 K": 0.0076}}, "undoped_carriers_of_each_sign_per_cm3": {"600 K": 1200000000000000.0, "900 K": 1e+17}, "fermi_level_below_the_valence_band_top_eV": {"300 K": [-0.08, -0.02, 0.07, 0.28], "600 K": [-0.22, -0.1, 0.04, 0.25], "900 K": [-0.4, -0.22, -0.03, 0.2]}, "conductivity_mass_in_electron_masses": {"300 K": [0.82, 0.82, 0.84, 1.4], "600 K": [0.91, 0.91, 0.96, 1.6], "900 K": [1.2, 1.2, 1.3, 2.0]}, "seebeck_mass_in_electron_masses": {"300 K": [0.96, 0.96, 0.94, 1.3], "600 K": [0.97, 0.97, 0.99, 1.3], "900 K": [1.1, 1.1, 1.1, 1.4]}, "highest_power_factor_over_relaxation_time_1e10_W_per_m_K2_s": {"300 K": 4.7, "600 K": 12, "900 K": 19}, "doping_at_that_power_factor_per_cm3": {"300 K": 7e+19, "600 K": 2e+20, "900 K": 4e+20}, "seebeck_coefficient_at_that_power_factor_microvolt_per_K": {"300 K": 140, "600 K": 144, "900 K": 157}, "gap_of_these_bands_eV": 1.12}, "structure": {"cell": {"a": 6.291, "b": 7.149, "c": 6.822, "beta": 117.3}, "sites": [["Ag", "2m", 0.2184, 0, 0.4045], ["Pt", "1b", 0, 0.5, 0], ["Pt", "1h", 0.5, 0.5, 0.5], ["Pt", "2j", 0.5, 0.2549, 0], ["S", "2m", 0.2537, 0, 0.7862], ["S", "2n", 0.229, 0.5, 0.7966], ["S", "4o", 0.3003, 0.2805, 0.2249]], "relaxed_in": "r²SCAN", "starting_structure": "a guess, made by putting other elements into another crystal's structure, and relaxing or resizing it with learned potentials"}, "ground_state": {"method": "r²SCAN", "program": "dft", "energy_above_hull_meV_per_atom": 0, "magnetic_order": "none"}, "notes_on_the_results": {"notes": ["The bands are r²SCAN's, corrected by a fit to HSE06's own levels at 39 k-points. Near the edges the fit misses a point that is left out of it by about 8 meV, on average.", "The bands have a gap of 1.12 eV, against a gap of 0.49 eV in r²SCAN with spin–orbit coupling.", "Within 0.3 eV of their top, the valence bands have maxima at the zone-boundary point k = (0, 0.5, 0) (one valley), at a point near k = (0.1, 0.5, −0.38) (2 valleys, 0.24 eV lower) and at a point near k = (0.36, 0, −0.12) (2 valleys, 0.29 eV lower). Here k is in the reciprocal axes of the conventional cell. Valleys with a barrier of under 15 meV between them count as one.", "The undoped crystal's own electrons and holes change the coefficient by 10 μV/K or more up to 10¹⁸ per cm³ at 900 K, and the second set's often at heavier doping and lower temperature too. Those values hang on the gap, and on giving electrons and holes the same relaxation time.", "The undoped values hang on the gap, and the coefficient above all on the assumption that electrons and holes have the same relaxation time. At 600 K they hold only for a perfect crystal, since a real one's defects can outnumber so few carriers. At 600 K the coefficient can be tens of μV/K off, since the sums count no state over 18 kT from the Fermi level. At 300 K the gap is too wide for the sums to give them."]}, "run_times": {"this_property": ["r²SCAN+SOC single point with band energies, 8 runs (14 atoms, 72 k-points): from 20 s (bands at 18 k-points) to 69 s (bands at 77 k-points) on 16 vCPUs, summing to 5.2 min.", "Gaussian-process model of a hybrid's correction to the bands, 3 runs: 2 s each on 4 vCPUs (AMD EPYC), summing to 6 s.", "HSE06+SOC single point with band energies, 3 runs (14 atoms, 20 k-points, light settings): from 85 s (bands at 9 k-points) to 96 s (bands at 12 k-points) on 32 vCPUs (Intel Xeon), summing to 4.4 min.", "BoltzTraP2, band interpolation and Boltzmann transport (14 atoms, 11 bands, 348 irreducible k-points): 5 s on 4 vCPUs (AMD EPYC).", "BoltzTraP2, band interpolation and search for valleys (14 atoms, 11 bands, 348 irreducible k-points): 3 s on 4 vCPUs (AMD EPYC).", "Together these used 3.8 vCPU-hours."]}}